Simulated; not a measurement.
{"material": "Pm-3m LiTl(110) on Fm-3m CeO₂(111)", "family": "metals on semiconductors and insulators", "design": {"substrate": "CeO2", "film": "LiTl", "fit": 1}, "method": "One abrupt interface between two stoichiometric slabs in vacuum, at 0 K, with the film strained to the substrate. Indices are on the axes of each space group's standard setting. Each crystal was relaxed beforehand in r²SCAN+rVV10 in VASP. The learned potential PET-MAD ranked its faces and endings, and with D3 chose the arrangement, and but for magnetic metals and some other magnets set the film's thinning and inner displacements and each slab's far face, which DFT holds as they are. r²SCAN+rVV10 in our DFT code (PAW, 480 eV, dipole correction) relaxed up to 6 Å on each side of the interface, and the same atoms of each slab alone, for up to three pairs of endings. The values are those of the pair with the highest work of separation less the cost of its two cuts, which is the potential's less what the bare slabs gain in DFT. Band edges are those of the unstrained bulk crystals in HSE06, plus any spin–orbit shift from r²SCAN in VASP, lined up by the atoms' potentials in each slab's middle, and followed to the interface along any field there.", "check_against_measurements": {"summary": "The barriers were compared with published measurements on 249 pairs, whatever face was measured and with a pair's two barriers related by its measured gap, and were 0.45 eV off for electrons and 0.53 for holes (root mean square), with the largest misses on wide gaps. Their differences between two substrates under one metal beat predicting none, though for electrons only narrowly without the gaps of over 5 eV, but those between two metals on one substrate didn't: they were 0.44 eV off against 0.38, though 70% of those measured at 0.2 eV or more had the right sign. The works were compared with those of 62 pairs, mostly from liquid drops on ceramics or glass and then raised by 28% (the median by which the solid metals' calculated surface energies exceed their liquids' measured surface tensions), and were 0.76 J/m² too high on average, most of all on nitrides, SiC and diamond, and their differences were worse than predicting none (1.04 against 0.54 J/m²). The dipole is unchecked. Where two metals' barriers were calculated to differ by 0.65 eV or more, the measured difference was typically a third of that, so a ranking of metals is the calculation's, and may not hold in real contacts. The 25 electron barriers that were calculated at 0.6 eV or less, with 1.5 eV or more for holes, were 0.5 eV too low on average. About a fifth of the library was added after this comparison: most of its magnets, ordered alloys and semimetals, every crystal of over 24 atoms, and those with Pr, Nd or a noble gas. Eleven electron barriers with those metals, seven of them Cr's, were then 0.77 eV off, or 0.43 without Cr on BN, which was 2.2 eV too low. Three more were stopped unfinished.", "properties": {"electron barrier": {"bar": "missed, with an error in a change of substrate of 0.63 eV, against a bar of 0.40 and 1.31 for predicting no change", "least_change_taken_as_resolved": "0.65 eV"}, "hole barrier": {"bar": "missed, with an error in a change of substrate of 0.80 eV, against a bar of 0.40 and 1.71 for predicting no change", "least_change_taken_as_resolved": "0.8 eV"}}, "failed": {"a barrier's change between two metals on one substrate": "an error of 0.44 eV, against a bar of 0.40 and 0.38 for predicting no change", "work of separation": "an error in a change of 1.04 J/m², against a bar of 0.45 and 0.54 for predicting no change"}}, "known_limit": "Against measurements of liquid metals on crystals with a gap, this method's works of separation did worse than predicting no change. They are those of ideal, clean faces, and can be many times the measured ones, above all on diamond, SiC and nitrides.", "warnings": ["Nothing tests how far the two crystals would react in time, or whether this interface could be grown. Other faces, endings or oxygen contents can give very different values."], "caution": "Some of these results are doubtful; see the notes after them.", "substrate": {"formula": "CeO2", "space_group": "Fm-3m", "lattice_lengths_A": [5.422, 5.422, 5.422], "face": "(111)", "cells_in_the_ending": 1, "outer_planes_before_relaxing": "O, Ce at 0.8 Å, O at 1.6 Å", "on_the_relaxed_bare_face": "each element's outermost atom lies at a depth of 0.0 Å for O and 0.8 Å for Ce", "hse06_gap_eV": 3.48, "r2scan_rvv10_gap_without_spin_orbit_coupling_eV": 2.23, "spin_orbit_coupling_included": true, "bare_ionisation_energy_eV": 7.22, "bare_electron_affinity_eV": 3.74}, "film": {"formula": "LiTl", "space_group": "Pm-3m", "lattice_lengths_A": [3.43, 3.43, 3.43], "face": "(110)", "cells_in_the_ending": 1, "outer_planes_before_relaxing": "LiTl, LiTl at 2.4 Å", "on_the_relaxed_bare_face": "each element's outermost atom lies at a depth of 0.0 Å for Li and 0.1 Å for Tl", "note": "The lattice lengths are the unstrained crystal's, and the bare levels the strained film's.", "bare_work_function_eV": 3.73}, "fit": "4 cells of LiTl(110) on 5 of CeO₂(111), with [001] along [1-21], in 63.7 Å² and 130 atoms; the film is strained by −1.2% and −3.2% in the plane and +1.5% along its normal", "values": {"electron_barrier_eV": 0.76, "hole_barrier_eV": 2.72, "work_of_separation_J_per_m2": 1.14, "shortest_distance_across_A": 1.83, "interface_dipole_eV": -0.77}, "standard_errors": {"electron_barrier_eV": 0.2, "hole_barrier_eV": 0.2, "interface_dipole_eV": 0.2}, "definitions": {"electron_barrier_eV": "The substrate's conduction edge less the Fermi level.", "hole_barrier_eV": "The Fermi level less the substrate's valence edge.", "work_of_separation_J_per_m2": "The energy to part the interface into two relaxed slabs, with the film still strained.", "shortest_distance_across_A": "The shortest distance between an atom of the substrate and one of the film.", "interface_dipole_eV": "How far joining raises the film's levels against the substrate's, from where a common vacuum level puts them.", "standard_errors": "Rough allowances for tied endings, a field in a slab, charge in r²SCAN's bands or a semimetal's gap on the k-mesh. They aren't statistical, and leave out the method's own error."}, "search": ["the learned potential PET-MAD, with D3's dispersion, relaxed 32 placings, and has a work of separation of 1.42 J/m² for this one", "CeO₂ ends, before relaxing and in one cell of its face, in O, Ce at 0.8 Å, O at 1.6 Å", "LiTl ends, before relaxing and in one cell of its face, in LiTl, LiTl at 2.4 Å"], "other_endings": [], "bonding": "shortest distance across 1.83 Å (Li–O, the film's atom first); contacts within 1.17 times their covalent radii and 0.7 Å of both atoms' shortest: Li–O 9.4 per nm² at 1.83–2.13 Å", "structure": {"cell_A": [[0.0, 6.641, 0.0], [-9.585, -3.32, 0.0], [0.0, 0.0, 43.2]], "symbols": "O Ce O O Ce O O Ce O O Ce O O Ce O O Ce O O Ce O O Ce O O Ce O O Ce O O Ce O O Ce O O Ce O O Ce O O Ce O O Ce O O Ce O O Ce O O Ce O O Ce O O Ce O O Ce O O Ce O O Ce O O Ce O O Ce O O Ce O O Ce O O Ce O O Ce O Li Tl Li Tl Li Tl Li Tl Li Tl Li Tl Li Tl Li Tl Li Tl Li Tl Li Tl Li Tl Li Tl Li Tl Li Tl Li Tl Li Tl Li Tl Li Tl Li Tl", "substrate_atoms": 90, "positions_from_the_learned_potential_A": [[-7.66, 0.0, 6.75], [-5.75, 1.11, 7.5], [-7.67, 2.21, 8.3], [-5.75, 1.11, 9.82], [-7.67, 2.22, 10.62], [-7.67, -0.0, 11.39], [-7.67, 2.21, 12.96], [-7.67, 0.0, 13.74], [-5.75, 1.11, 14.52], [-7.67, 0.0, 16.09], [-5.75, 1.11, 16.87], [-7.67, 2.21, 17.65], [-5.75, 1.11, 19.23], [-7.68, 2.2, 19.97], [-7.7, 0.04, 20.82], [-7.64, 2.22, 22.48], [-7.67, -0.01, 23.13], [-5.75, 0.71, 24.31], [-3.83, 0.0, 6.75], [-1.92, 1.11, 7.5], [-3.83, 2.21, 8.3], [-1.92, 1.11, 9.82], [-3.84, 2.22, 10.62], [-3.83, -0.0, 11.39], [-3.83, 2.21, 12.96], [-3.83, 0.0, 13.74], [-1.92, 1.11, 14.52], [-3.83, 0.0, 16.09], [-1.92, 1.11, 16.87], [-3.83, 2.21, 17.65], [-1.9, 1.1, 19.24], [-3.83, 2.2, 19.98], [-3.81, 0.04, 20.82], [-3.86, 2.22, 22.48], [-3.84, -0.01, 23.13], [-1.78, 1.08, 24.08], [-5.75, 3.32, 6.75], [-3.83, 4.43, 7.5], [-5.75, -1.11, 8.3], [-3.83, 4.43, 9.82], [-5.75, -1.1, 10.62], [-5.75, 3.32, 11.39], [-5.75, -1.11, 12.96], [-5.75, 3.32, 13.74], [-3.83, 4.43, 14.52], [-5.75, 3.32, 16.09], [-3.83, 4.43, 16.87], [-5.75, -1.11, 17.65], [-3.82, 4.43, 19.25], [-5.75, -1.09, 19.96], [-5.75, 3.31, 20.81], [-5.75, -1.06, 22.24], [-5.76, 3.41, 23.03], [-4.18, 4.61, 24.14], [-9.58, -3.32, 6.75], [-7.67, -2.21, 7.5], [-9.58, -1.11, 8.3], [-7.67, -2.21, 9.82], [-0.0, 2.22, 10.62], [-9.59, 3.32, 11.39], [0.0, 2.21, 12.96], [-0.0, 0.0, 13.74], [-7.67, -2.21, 14.52], [-0.0, 0.0, 16.09], [-7.67, -2.21, 16.87], [0.0, 2.21, 17.65], [-7.68, -2.21, 19.25], [-9.58, -1.11, 19.98], [-0.01, 6.6, 20.87], [-9.54, -1.15, 22.41], [-0.03, 6.59, 23.1], [-7.33, -2.03, 24.15], [-1.91, 3.32, 6.75], [-9.58, 1.11, 7.5], [-1.92, 5.54, 8.3], [-9.58, 1.11, 9.82], [-1.92, 5.54, 10.62], [-1.92, 3.32, 11.39], [-1.92, 5.53, 12.96], [-1.92, 3.32, 13.74], [-9.59, 1.11, 14.52], [-1.92, 3.32, 16.09], [0.0, 4.43, 16.87], [-1.92, 5.53, 17.65], [-0.02, 4.42, 19.24], [-1.93, 5.53, 19.98], [-1.9, 3.28, 20.87], [-1.96, 5.5, 22.41], [-1.89, 3.27, 23.11], [-0.13, 4.4, 24.08], [-0.94, 4.95, 36.45], [-8.13, -0.03, 36.35], [-8.12, 1.64, 33.85], [-0.93, 3.3, 34.03], [-0.92, 4.96, 31.5], [-8.11, -0.02, 31.5], [-8.1, 1.71, 29.17], [-0.92, 3.34, 28.83], [-0.61, 4.67, 25.82], [-8.04, -0.17, 26.88], [-5.73, 1.63, 36.45], [-3.34, -0.03, 36.35], [-3.33, 1.64, 33.85], [-5.72, -0.02, 34.03], [-5.72, 1.64, 31.5], [-3.32, -0.02, 31.5], [-3.38, 1.71, 29.17], [-5.74, 0.01, 29.01], [-5.73, 1.46, 25.96], [-3.44, -0.17, 26.88], [-0.94, 1.63, 36.45], [-8.13, 3.29, 36.35], [-8.12, -1.68, 33.85], [-0.93, -0.02, 34.03], [-0.92, 1.64, 31.5], [-8.11, 3.3, 31.5], [-8.11, -1.77, 29.23], [-0.97, 0.03, 28.81], [-1.29, 1.35, 25.81], [-8.22, 3.31, 26.53], [-5.73, -1.69, 36.45], [-3.34, 3.29, 36.35], [-3.33, 4.96, 33.85], [-5.72, 3.3, 34.03], [-5.72, -1.68, 31.5], [-3.32, 3.3, 31.5], [-3.36, 4.88, 29.24], [-5.74, 3.38, 28.48], [-5.74, -1.21, 25.14], [-3.24, 3.31, 26.55]], "relaxed_positions_A": [[-7.66, 0.0, 6.75], [-5.75, 1.11, 7.5], [-7.67, 2.21, 8.3], [-5.75, 1.11, 9.82], [-7.67, 2.22, 10.62], [-7.67, -0.0, 11.39], [-7.67, 2.21, 12.96], [-7.67, 0.0, 13.74], [-5.75, 1.11, 14.52], [-7.67, 0.0, 16.09], [-5.75, 1.11, 16.87], [-7.67, 2.21, 17.65], [-5.75, 1.1, 19.23], [-7.67, 2.2, 19.99], [-7.69, 0.03, 20.83], [-7.64, 2.22, 22.49], [-7.67, -0.0, 23.13], [-5.75, 0.75, 24.3], [-3.83, 0.0, 6.75], [-1.92, 1.11, 7.5], [-3.83, 2.21, 8.3], [-1.92, 1.11, 9.82], [-3.84, 2.22, 10.62], [-3.83, -0.0, 11.39], [-3.83, 2.21, 12.96], [-3.83, 0.0, 13.74], [-1.92, 1.11, 14.52], [-3.83, 0.0, 16.09], [-1.92, 1.11, 16.87], [-3.83, 2.21, 17.65], [-1.9, 1.11, 19.24], [-3.83, 2.2, 19.99], [-3.81, 0.03, 20.83], [-3.85, 2.22, 22.49], [-3.83, -0.0, 23.14], [-1.8, 1.08, 24.09], [-5.75, 3.32, 6.75], [-3.83, 4.43, 7.5], [-5.75, -1.11, 8.3], [-3.83, 4.43, 9.82], [-5.75, -1.1, 10.62], [-5.75, 3.32, 11.39], [-5.75, -1.11, 12.96], [-5.75, 3.32, 13.74], [-3.83, 4.43, 14.52], [-5.75, 3.32, 16.09], [-3.83, 4.43, 16.87], [-5.75, -1.11, 17.65], [-3.82, 4.43, 19.25], [-5.75, -1.09, 19.98], [-5.75, 3.3, 20.81], [-5.75, -1.08, 22.27], [-5.75, 3.39, 23.05], [-4.17, 4.58, 24.19], [-9.58, -3.32, 6.75], [-7.67, -2.21, 7.5], [-9.58, -1.11, 8.3], [-7.67, -2.21, 9.82], [-0.0, 2.22, 10.62], [-9.59, 3.32, 11.39], [0.0, 2.21, 12.96], [0.0, 0.0, 13.74], [-7.67, -2.21, 14.52], [0.0, 0.0, 16.09], [-7.67, -2.21, 16.87], [0.0, 2.21, 17.65], [-7.68, -2.21, 19.25], [-9.58, -1.11, 20.0], [-0.01, 6.61, 20.87], [-9.54, -1.14, 22.43], [-0.03, 6.6, 23.12], [-7.34, -2.06, 24.18], [-1.91, 3.32, 6.75], [-9.58, 1.11, 7.5], [-1.92, 5.54, 8.3], [-9.58, 1.11, 9.82], [-1.92, 5.54, 10.62], [-1.92, 3.32, 11.39], [-1.92, 5.53, 12.96], [-1.92, 3.32, 13.74], [-9.59, 1.11, 14.52], [-1.92, 3.32, 16.09], [0.0, 4.43, 16.87], [-1.92, 5.53, 17.65], [-0.01, 4.43, 19.24], [-1.93, 5.53, 20.0], [-1.91, 3.29, 20.87], [-1.97, 5.5, 22.43], [-1.88, 3.28, 23.12], [-0.11, 4.4, 24.08], [-0.97, 4.96, 36.43], [-8.16, -0.03, 36.33], [-8.15, 1.64, 33.83], [-0.96, 3.3, 34.01], [-0.96, 4.96, 31.48], [-8.14, -0.02, 31.48], [-8.09, 1.75, 29.12], [-0.93, 3.32, 28.86], [-0.58, 4.7, 25.83], [-8.05, -0.15, 26.92], [-5.77, 1.64, 36.43], [-3.37, -0.03, 36.33], [-3.36, 1.64, 33.83], [-5.75, -0.02, 34.01], [-5.75, 1.64, 31.48], [-3.35, -0.02, 31.48], [-3.39, 1.75, 29.11], [-5.74, 0.01, 29.06], [-5.74, 1.46, 25.99], [-3.44, -0.14, 26.92], [-0.97, 1.64, 36.43], [-8.16, 3.29, 36.33], [-8.15, -1.68, 33.83], [-0.96, -0.02, 34.01], [-0.96, 1.64, 31.48], [-8.14, 3.3, 31.48], [-8.11, -1.79, 29.21], [-0.97, -0.01, 28.86], [-1.31, 1.39, 25.84], [-8.24, 3.39, 26.47], [-5.77, -1.68, 36.43], [-3.37, 3.29, 36.33], [-3.36, 4.96, 33.83], [-5.75, 3.3, 34.01], [-5.75, -1.68, 31.48], [-3.35, 3.3, 31.48], [-3.37, 4.85, 29.21], [-5.74, 3.44, 28.4], [-5.75, -1.21, 25.13], [-3.24, 3.41, 26.47]], "largest_force_eV_per_A": 0.01}, "notes_on_the_results": {"warnings": ["The Fermi level has reached r²SCAN's own conduction band, whose carriers hold it back, so the barriers are less sure. The edges are read just behind the relaxed atoms.", "The joined cell has rearranged, moving an atom of Li in LiTl by 1.5 Å, and another search could end elsewhere."]}, "run_times": ["structure search with the learned potential PET-MAD and D3 (130 atoms): 285 s on 16 vCPUs (AMD EPYC).", "r²SCAN+rVV10 potentials and edges of a bulk crystal in our DFT code (3 atoms): 14 s on 16 vCPUs (AMD EPYC).", "HSE06 band edges of a bulk crystal in our DFT code (3 atoms): 74 s on 16 vCPUs (AMD EPYC).", "r²SCAN+rVV10 relaxation of a slab in our DFT code, 2 runs (90 to 130 atoms): 483 to 2,702 s each on 16 vCPUs (AMD EPYC).", "r²SCAN+rVV10 single point of a slab in our DFT code, 2 runs (90 to 130 atoms): 613 to 4,731 s each on 16 vCPUs (AMD EPYC).", "r²SCAN+rVV10 relaxation of a slab in our DFT code (40 atoms): 28 s on 16 vCPUs (Intel Xeon).", "r²SCAN+rVV10 single point of a slab in our DFT code (40 atoms): 25 s on 16 vCPUs (AMD EPYC)."]}